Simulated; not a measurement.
{"material": "P4/mbm Hf₃Si₂(100) on C2/c ZnSiO₃(110)", "family": "metals on semiconductors and insulators", "design": {"substrate": "ZnSiO3", "film": "Hf3Si2", "fit": 1}, "method": "One abrupt interface between two stoichiometric slabs in vacuum, at 0 K, with the film strained to the substrate. Indices are on the axes of each space group's standard setting. Each crystal was relaxed beforehand in r²SCAN+rVV10 in VASP. The learned potential PET-MAD ranked its faces and endings, and with D3 chose the arrangement, and but for magnetic metals and some other magnets set the film's thinning and inner displacements and each slab's far face, which DFT holds as they are. r²SCAN+rVV10 in our DFT code (PAW, 480 eV, dipole correction) relaxed up to 6 Å on each side of the interface, and the same atoms of each slab alone, for up to three pairs of endings. The values are those of the pair with the highest work of separation less the cost of its two cuts, which is the potential's less what the bare slabs gain in DFT. Band edges are those of the unstrained bulk crystals in HSE06, plus any spin–orbit shift from r²SCAN in VASP, lined up by the atoms' potentials in each slab's middle, and followed to the interface along any field there.", "check_against_measurements": {"summary": "The barriers were compared with published measurements on 249 pairs, whatever face was measured and with a pair's two barriers related by its measured gap, and were 0.45 eV off for electrons and 0.53 for holes (root mean square), with the largest misses on wide gaps. Their differences between two substrates under one metal beat predicting none, though for electrons only narrowly without the gaps of over 5 eV, but those between two metals on one substrate didn't: they were 0.44 eV off against 0.38, though 70% of those measured at 0.2 eV or more had the right sign. The works were compared with those of 62 pairs, mostly from liquid drops on ceramics or glass and then raised by 28% (the median by which the solid metals' calculated surface energies exceed their liquids' measured surface tensions), and were 0.76 J/m² too high on average, most of all on nitrides, SiC and diamond, and their differences were worse than predicting none (1.04 against 0.54 J/m²). The dipole is unchecked. Where two metals' barriers were calculated to differ by 0.65 eV or more, the measured difference was typically a third of that, so a ranking of metals is the calculation's, and may not hold in real contacts. The 25 electron barriers that were calculated at 0.6 eV or less, with 1.5 eV or more for holes, were 0.5 eV too low on average. About a fifth of the library was added after this comparison: most of its magnets, ordered alloys and semimetals, every crystal of over 24 atoms, and those with Pr, Nd or a noble gas. Eleven electron barriers with those metals, seven of them Cr's, were then 0.77 eV off, or 0.43 without Cr on BN, which was 2.2 eV too low. Three more were stopped unfinished.", "properties": {"electron barrier": {"bar": "missed, with an error in a change of substrate of 0.63 eV, against a bar of 0.40 and 1.31 for predicting no change", "least_change_taken_as_resolved": "0.65 eV"}, "hole barrier": {"bar": "missed, with an error in a change of substrate of 0.80 eV, against a bar of 0.40 and 1.71 for predicting no change", "least_change_taken_as_resolved": "0.8 eV"}}, "failed": {"a barrier's change between two metals on one substrate": "an error of 0.44 eV, against a bar of 0.40 and 0.38 for predicting no change", "work of separation": "an error in a change of 1.04 J/m², against a bar of 0.45 and 0.54 for predicting no change"}}, "known_limit": "Against measurements of liquid metals on crystals with a gap, this method's works of separation did worse than predicting no change. They are those of ideal, clean faces, and can be many times the measured ones, above all on diamond, SiC and nitrides.", "warnings": ["Nothing tests how far the two crystals would react in time, or whether this interface could be grown. Other faces, endings or oxygen contents can give very different values."], "caution": "Some of these results are doubtful; see the notes after them.", "substrate": {"formula": "ZnSiO3", "space_group": "C2/c", "lattice_lengths_A": [9.714, 9.108, 5.284], "face": "(110)", "cells_in_the_ending": 1, "outer_planes_before_relaxing": "O, ZnO at 0.5 Å, ZnSiO at 1.2 Å, O at 1.9 Å", "on_the_relaxed_bare_face": "each element's outermost atom lies at a depth of 0.0 Å for O, 0.6 Å for Zn and 1.0 Å for Si", "hse06_gap_eV": 5.55, "r2scan_rvv10_gap_without_spin_orbit_coupling_eV": 4.15, "spin_orbit_coupling_included": true, "bare_ionisation_energy_eV": 9.29, "bare_electron_affinity_eV": 3.74}, "film": {"formula": "Hf3Si2", "space_group": "P4/mbm", "lattice_lengths_A": [6.986, 6.986, 3.644], "face": "(100)", "cells_in_the_ending": 1, "outer_planes_before_relaxing": "Hf, Si at 0.9 Å, Hf at 1.2 Å, Hf at 2.3 Å", "on_the_relaxed_bare_face": "each element's outermost atom lies at a depth of 0.0 Å for Hf and 0.7 Å for Si", "note": "The lattice lengths are the unstrained crystal's, and the bare levels the strained film's.", "bare_work_function_eV": 3.41}, "fit": "4 cells of Hf₃Si₂(100) on 3 of ZnSiO₃(110), with [001] along [1-12], in 101.9 Å² and 260 atoms; the film is strained by +1.3% and −1.3% in the plane and +0.1% along its normal", "values": {"electron_barrier_eV": 1.24, "hole_barrier_eV": 4.31, "work_of_separation_J_per_m2": 2.29, "shortest_distance_across_A": 1.99, "interface_dipole_eV": -1.57}, "standard_errors": {}, "definitions": {"electron_barrier_eV": "The substrate's conduction edge less the Fermi level.", "hole_barrier_eV": "The Fermi level less the substrate's valence edge.", "work_of_separation_J_per_m2": "The energy to part the interface into two relaxed slabs, with the film still strained.", "shortest_distance_across_A": "The shortest distance between an atom of the substrate and one of the film.", "interface_dipole_eV": "How far joining raises the film's levels against the substrate's, from where a common vacuum level puts them."}, "search": ["the learned potential PET-MAD, with D3's dispersion, relaxed 48 placings of 3 pairs of endings, and has a work of separation of 2.38 J/m² for this one", "ZnSiO₃ ends, before relaxing and in one cell of its face, in O, ZnO at 0.5 Å, ZnSiO at 1.2 Å, O at 1.9 Å", "Hf₃Si₂ ends, before relaxing and in one cell of its face, in Hf, Si at 0.9 Å, Hf at 1.2 Å, Hf at 2.3 Å"], "other_endings": ["in the same DFT with Hf₃Si₂ ending in Hf, Si at 0.3 Å, Hf at 1.2 Å, Si at 2.1 Å, which ranks 0.34 J/m² behind: electron barrier 1.32 eV, hole barrier 4.23 eV, dipole −1.16 eV and work of separation 2.10 J/m², with a bare work function of 3.89 eV for Hf₃Si₂ and Si–O nearest across (its joined cell's furthest atom, of Zn, moved 1.51 Å; less sure, for a rearranged joined cell)", "in the same DFT with Hf₃Si₂ ending in Si, Hf at 0.3 Å, Hf at 1.4 Å, Si at 1.8 Å, which ranks 0.65 J/m² behind: electron barrier 1.56 eV, hole barrier 3.99 eV, dipole −1.13 eV and work of separation 1.65 J/m², with a bare work function of 4.16 eV for Hf₃Si₂ and Si–O nearest across (its joined cell's furthest atom, of Zn, moved 1.82 Å; less sure, for a rearranged joined cell and the start of a reaction or of mixing)"], "bonding": "shortest distance across 1.99 Å (Hf–O, the film's atom first); contacts within 1.17 times their covalent radii and 0.7 Å of both atoms' shortest: Hf–O 9.8 per nm² at 1.99–2.73 Å, Si–Zn 3.9 per nm² at 2.45–2.59 Å, Hf–Zn 6.9 per nm² at 2.74–3.36 Å", "structure": {"cell_A": [[3.541, 6.426, 0.0], [-12.31, 6.426, 0.0], [0.0, 0.0, 46.08]], "symbols": "O Zn O O Si Zn O O O Si Si O O O Zn Si O O Zn O O Zn O O Si Zn O O O Si Si O O O Zn Si O O Zn O O Zn O O Si Zn O O O Si Si O O O Zn Si O O Zn O O Zn O O Si Zn O O O Si Si O O O Zn Si O O Zn O O Zn O O Si Zn O O O Si Si O O O Zn Si O O Zn O O Zn O O Si Zn O O O Si Si O O O Zn Si O O Zn O O Zn O O Si Zn O O O Si Si O O O Zn Si O O Zn O O Zn O O Si Zn O O O Si Si O O O Zn Si O O Zn O O Zn O O Si Zn O O O Si Si O O O Zn Si O O Zn O Si Hf Hf Si Hf Si Hf Hf Si Hf Si Hf Hf Si Hf Si Hf Hf Si Hf Si Hf Hf Si Hf Si Hf Hf Si Hf Si Hf Hf Si Hf Si Hf Hf Si Hf Si Hf Hf Si Hf Si Hf Hf Si Hf Si Hf Hf Si Hf Si Hf Hf Si Hf Si Hf Hf Si Hf Si Hf Hf Si Hf Si Hf Hf Si Hf Si Hf Hf Si Hf", "substrate_atoms": 180, "positions_from_the_learned_potential_A": [[-6.69, 11.69, 6.54], [-5.6, 6.94, 7.19], [-6.61, 8.87, 7.05], [-7.29, 6.35, 7.97], [-6.6, 10.44, 7.52], [-2.74, 8.15, 8.22], [-5.31, 10.61, 8.54], [-4.49, 7.51, 8.75], [-7.97, 10.4, 8.52], [-7.48, 5.01, 8.83], [-4.94, 7.82, 10.27], [-6.47, 8.44, 10.25], [-7.59, 5.38, 10.4], [-3.81, 8.9, 10.79], [-9.19, 4.83, 11.24], [-7.58, 8.87, 11.4], [-4.92, 6.61, 11.35], [-7.21, 10.35, 11.91], [-8.29, 12.12, 12.11], [-2.24, 7.7, 12.53], [-8.22, 5.03, 13.03], [-3.91, 7.04, 13.45], [-4.99, 8.81, 13.66], [-10.86, 6.12, 14.12], [-4.68, 10.3, 14.19], [-6.55, 7.89, 14.3], [-6.75, 3.9, 14.9], [-2.83, 7.26, 15.22], [-5.86, 10.69, 15.26], [-7.32, 11.4, 15.28], [-3.14, 7.79, 16.71], [-4.6, 8.5, 16.73], [-7.63, 11.94, 16.77], [-7.24, 8.87, 17.09], [-7.45, 4.87, 17.69], [-5.78, 8.89, 17.8], [-3.14, 6.64, 17.87], [-5.47, 10.38, 18.33], [-10.09, 5.73, 18.54], [-5.78, 7.73, 18.96], [-8.22, 11.49, 19.46], [-2.16, 7.07, 19.88], [-3.23, 8.84, 20.17], [-9.05, 6.18, 20.58], [-6.46, 3.93, 20.65], [-4.87, 7.97, 20.78], [-6.73, 10.46, 21.43], [-6.41, 7.52, 21.9], [-7.63, 4.32, 21.73], [-9.08, 5.11, 21.82], [-6.64, 8.1, 23.38], [-2.77, 8.62, 23.11], [-9.3, 5.75, 23.26], [-5.41, 9.17, 23.63], [-10.35, 5.58, 24.84], [-3.87, 9.25, 24.08], [-6.42, 7.07, 24.66], [-6.97, 4.3, 24.56], [-8.03, 6.68, 26.12], [-3.8, 8.48, 25.6], [0.34, 5.27, 6.54], [-10.88, 6.94, 7.19], [0.41, 2.44, 7.05], [3.28, 6.35, 7.97], [0.43, 4.02, 7.52], [-8.02, 8.15, 8.22], [1.71, 4.19, 8.54], [-9.78, 7.51, 8.75], [-0.94, 3.98, 8.52], [-9.23, 11.44, 8.83], [-10.22, 7.82, 10.27], [0.55, 2.02, 10.25], [-9.34, 11.81, 10.4], [-9.09, 8.9, 10.79], [1.37, 4.83, 11.24], [-0.55, 2.44, 11.4], [-10.2, 6.61, 11.35], [-0.18, 3.92, 11.91], [-1.27, 5.7, 12.11], [-7.53, 7.7, 12.53], [2.35, 5.03, 13.03], [-9.19, 7.04, 13.45], [-10.27, 8.81, 13.66], [-0.29, 6.12, 14.12], [-9.96, 10.3, 14.19], [0.48, 1.47, 14.3], [-8.5, 10.32, 14.9], [-8.11, 7.26, 15.22], [1.17, 4.26, 15.26], [-0.3, 4.98, 15.28], [-8.42, 7.79, 16.71], [-9.89, 8.5, 16.73], [-0.61, 5.51, 16.77], [-0.22, 2.44, 17.09], [-9.19, 11.3, 17.69], [1.25, 2.46, 17.8], [-8.42, 6.64, 17.87], [1.56, 3.95, 18.33], [0.48, 5.73, 18.54], [-11.07, 7.73, 18.96], [-1.19, 5.06, 19.46], [-7.45, 7.07, 19.88], [-8.42, 8.87, 20.15], [1.45, 6.13, 20.54], [-8.15, 10.38, 20.65], [-10.02, 7.95, 20.64], [0.3, 3.83, 21.22], [-11.55, 7.16, 21.47], [-9.39, 10.69, 21.7], [1.46, 4.92, 21.62], [0.39, 1.16, 22.95], [-8.1, 8.82, 23.72], [1.0, 5.35, 23.13], [-10.79, 8.68, 23.43], [-0.92, 5.06, 23.31], [-9.54, 8.79, 24.46], [-11.99, 6.37, 24.02], [-9.93, 10.11, 25.39], [2.21, 5.59, 24.64], [-9.68, 7.55, 25.52], [-4.95, 5.27, 6.54], [-0.32, 6.94, 7.19], [-1.33, 8.87, 7.05], [-2.0, 6.35, 7.97], [-4.85, 4.02, 7.52], [-0.99, 1.72, 8.22], [-3.57, 4.19, 8.54], [0.79, 7.51, 8.75], [-6.23, 3.98, 8.52], [-2.2, 5.01, 8.83], [0.34, 7.82, 10.27], [-1.19, 8.44, 10.25], [-2.31, 5.38, 10.4], [-2.07, 2.47, 10.79], [-3.91, 4.83, 11.24], [-2.3, 8.87, 11.4], [0.37, 6.61, 11.35], [-5.47, 3.92, 11.91], [-6.55, 5.7, 12.11], [-0.5, 1.28, 12.53], [-2.93, 5.03, 13.03], [1.38, 7.04, 13.45], [-3.25, 2.39, 13.66], [-5.57, 6.12, 14.12], [-2.94, 3.88, 14.19], [-1.27, 7.89, 14.3], [-1.47, 3.9, 14.9], [-1.08, 0.83, 15.22], [-4.11, 4.26, 15.26], [-5.58, 4.98, 15.28], [-1.39, 1.36, 16.71], [-2.86, 2.08, 16.73], [-5.89, 5.51, 16.77], [-1.96, 8.87, 17.09], [-2.16, 4.87, 17.69], [-4.03, 2.46, 17.8], [2.14, 6.64, 17.87], [-3.72, 3.95, 18.33], [-4.81, 5.73, 18.54], [-0.5, 7.73, 18.96], [-6.47, 5.06, 19.46], [-0.42, 0.64, 19.88], [-1.57, 2.43, 20.05], [-3.81, 6.21, 20.66], [-1.18, 3.89, 20.56], [0.48, 7.9, 20.69], [-4.95, 3.95, 21.33], [-1.0, 7.28, 21.71], [-2.24, 4.38, 21.79], [-3.83, 5.05, 21.8], [-1.32, 7.9, 23.16], [-1.09, 1.88, 22.82], [-4.04, 5.52, 23.31], [-3.64, 2.54, 23.55], [-5.2, 5.19, 24.78], [-2.09, 2.36, 24.02], [-1.47, 6.68, 24.23], [-1.27, 3.63, 24.71], [-2.85, 5.98, 25.47], [1.39, 7.52, 25.01], [-4.85, 2.86, 39.54], [-2.33, 3.59, 39.13], [-5.28, 5.15, 38.22], [-1.87, 1.28, 37.89], [-4.18, 2.5, 36.94], [-6.49, 3.72, 36.14], [-1.28, 3.06, 35.78], [-4.38, 4.68, 34.7], [-3.42, 2.12, 34.37], [-7.26, 4.11, 33.5], [-4.94, 2.89, 32.64], [-2.22, 3.54, 32.29], [-5.3, 5.17, 31.24], [-1.86, 1.26, 30.89], [-4.19, 2.52, 30.1], [-6.44, 3.74, 29.18], [-1.32, 3.06, 28.87], [-4.35, 4.71, 27.69], [-3.52, 2.16, 27.55], [-7.24, 4.04, 26.62], [-11.01, 6.07, 39.54], [-8.48, 6.81, 39.13], [0.88, 1.94, 38.22], [-8.03, 4.5, 37.89], [-10.34, 5.72, 36.94], [-0.34, 0.51, 36.14], [-7.44, 6.28, 35.78], [-10.54, 7.89, 34.7], [-9.57, 5.33, 34.37], [-1.1, 0.9, 33.5], [-11.1, 6.11, 32.64], [-8.38, 6.76, 32.29], [0.87, 1.93, 31.2], [-8.0, 4.52, 30.9], [-10.34, 5.69, 29.96], [-0.31, 0.45, 29.16], [-7.44, 6.29, 28.81], [-10.5, 7.82, 27.63], [-9.68, 5.1, 27.29], [-1.17, 1.05, 26.7], [-3.08, 6.07, 39.54], [-0.56, 6.81, 39.13], [-3.5, 8.36, 38.22], [-0.1, 4.5, 37.89], [-2.41, 5.72, 36.94], [-4.72, 6.93, 36.14], [0.49, 6.28, 35.78], [-2.61, 7.89, 34.7], [-1.65, 5.33, 34.37], [-5.49, 7.32, 33.5], [-3.17, 6.11, 32.64], [-0.45, 6.76, 32.29], [-3.53, 8.37, 31.23], [-0.08, 4.5, 30.87], [-2.42, 5.72, 30.05], [-4.7, 6.92, 29.14], [0.5, 6.26, 28.81], [-2.55, 7.91, 27.85], [-1.65, 5.35, 27.5], [-5.45, 7.45, 26.54], [-9.24, 9.28, 39.54], [-6.71, 10.02, 39.13], [2.65, 5.15, 38.22], [-6.26, 7.71, 37.89], [-8.57, 8.93, 36.94], [1.43, 3.72, 36.14], [-5.67, 9.49, 35.78], [-8.76, 11.11, 34.7], [-7.8, 8.54, 34.37], [0.67, 4.11, 33.5], [-9.33, 9.32, 32.64], [-6.61, 9.97, 32.29], [2.62, 5.13, 31.19], [-6.26, 7.71, 30.89], [-8.6, 8.93, 30.0], [1.4, 3.67, 29.04], [-5.6, 9.48, 28.91], [-8.91, 11.1, 27.52], [-7.69, 8.71, 27.5], [0.32, 3.89, 26.34]], "relaxed_positions_A": [[-6.69, 11.69, 6.54], [-5.6, 6.94, 7.19], [-6.61, 8.87, 7.05], [-7.29, 6.35, 7.97], [-6.6, 10.44, 7.52], [-2.74, 8.15, 8.22], [-5.31, 10.61, 8.54], [-4.49, 7.51, 8.75], [-7.97, 10.4, 8.52], [-7.48, 5.01, 8.83], [-4.94, 7.82, 10.27], [-6.47, 8.44, 10.25], [-7.59, 5.38, 10.4], [-3.81, 8.9, 10.79], [-9.19, 4.83, 11.24], [-7.58, 8.87, 11.4], [-4.92, 6.61, 11.35], [-7.21, 10.35, 11.91], [-8.29, 12.12, 12.11], [-2.24, 7.7, 12.53], [-8.22, 5.03, 13.03], [-3.91, 7.04, 13.45], [-4.99, 8.81, 13.66], [-10.86, 6.12, 14.12], [-4.68, 10.3, 14.19], [-6.55, 7.89, 14.3], [-6.75, 3.9, 14.9], [-2.83, 7.26, 15.22], [-5.86, 10.69, 15.26], [-7.32, 11.4, 15.28], [-3.14, 7.79, 16.71], [-4.6, 8.5, 16.73], [-7.63, 11.94, 16.77], [-7.24, 8.87, 17.09], [-7.45, 4.87, 17.69], [-5.78, 8.89, 17.8], [-3.14, 6.64, 17.87], [-5.47, 10.38, 18.33], [-10.09, 5.73, 18.54], [-5.78, 7.73, 18.96], [-8.22, 11.49, 19.46], [-2.16, 7.07, 19.88], [-3.26, 8.84, 20.14], [-9.05, 6.17, 20.55], [-6.47, 3.92, 20.64], [-4.86, 7.95, 20.8], [-6.73, 10.45, 21.4], [-6.42, 7.51, 21.87], [-7.62, 4.33, 21.72], [-9.09, 5.11, 21.82], [-6.63, 8.1, 23.36], [-2.77, 8.64, 23.08], [-9.33, 5.76, 23.24], [-5.4, 9.2, 23.56], [-10.34, 5.61, 24.9], [-3.87, 9.29, 24.05], [-6.38, 7.1, 24.64], [-6.97, 4.33, 24.54], [-7.97, 6.65, 26.09], [-3.81, 8.5, 25.54], [0.34, 5.27, 6.54], [-10.88, 6.94, 7.19], [0.41, 2.44, 7.05], [3.28, 6.35, 7.97], [0.43, 4.02, 7.52], [-8.02, 8.15, 8.22], [1.71, 4.19, 8.54], [-9.78, 7.51, 8.75], [-0.94, 3.98, 8.52], [-9.23, 11.44, 8.83], [-10.22, 7.82, 10.27], [0.55, 2.02, 10.25], [-9.34, 11.81, 10.4], [-9.09, 8.9, 10.79], [1.37, 4.83, 11.24], [-0.55, 2.44, 11.4], [-10.2, 6.61, 11.35], [-0.18, 3.92, 11.91], [-1.27, 5.7, 12.11], [-7.53, 7.7, 12.53], [2.35, 5.03, 13.03], [-9.19, 7.04, 13.45], [-10.27, 8.81, 13.66], [-0.29, 6.12, 14.12], [-9.96, 10.3, 14.19], [0.48, 1.47, 14.3], [-8.5, 10.32, 14.9], [-8.11, 7.26, 15.22], [1.17, 4.26, 15.26], [-0.3, 4.98, 15.28], [-8.42, 7.79, 16.71], [-9.89, 8.5, 16.73], [-0.61, 5.51, 16.77], [-0.22, 2.44, 17.09], [-9.19, 11.3, 17.69], [1.25, 2.46, 17.8], [-8.42, 6.64, 17.87], [1.56, 3.95, 18.33], [0.48, 5.73, 18.54], [-11.07, 7.73, 18.96], [-1.19, 5.06, 19.46], [-7.45, 7.07, 19.88], [-8.45, 8.87, 20.13], [1.43, 6.11, 20.51], [-8.16, 10.38, 20.66], [-10.01, 7.93, 20.67], [0.31, 3.79, 21.16], [-11.55, 7.12, 21.45], [-9.4, 10.7, 21.69], [1.43, 4.9, 21.6], [0.39, 1.13, 22.94], [-8.11, 8.81, 23.66], [0.93, 5.34, 23.08], [-10.79, 8.66, 23.39], [-0.98, 5.02, 23.37], [-9.54, 8.8, 24.43], [-12.01, 6.35, 24.01], [-9.94, 10.14, 25.33], [2.19, 5.55, 24.58], [-9.65, 7.57, 25.49], [-4.95, 5.27, 6.54], [-0.32, 6.94, 7.19], [-1.33, 8.87, 7.05], [-2.0, 6.35, 7.97], [-4.85, 4.02, 7.52], [-0.99, 1.72, 8.22], [-3.57, 4.19, 8.54], [0.79, 7.51, 8.75], [-6.23, 3.98, 8.52], [-2.2, 5.01, 8.83], [0.34, 7.82, 10.27], [-1.19, 8.44, 10.25], [-2.31, 5.38, 10.4], [-2.07, 2.47, 10.79], [-3.91, 4.83, 11.24], [-2.3, 8.87, 11.4], [0.37, 6.61, 11.35], [-5.47, 3.92, 11.91], [-6.55, 5.7, 12.11], [-0.5, 1.28, 12.53], [-2.93, 5.03, 13.03], [1.38, 7.04, 13.45], [-3.25, 2.39, 13.66], [-5.57, 6.12, 14.12], [-2.94, 3.88, 14.19], [-1.27, 7.89, 14.3], [-1.47, 3.9, 14.9], [-1.08, 0.83, 15.22], [-4.11, 4.26, 15.26], [-5.58, 4.98, 15.28], [-1.39, 1.36, 16.71], [-2.86, 2.08, 16.73], [-5.89, 5.51, 16.77], [-1.96, 8.87, 17.09], [-2.16, 4.87, 17.69], [-4.03, 2.46, 17.8], [2.14, 6.64, 17.87], [-3.72, 3.95, 18.33], [-4.81, 5.73, 18.54], [-0.5, 7.73, 18.96], [-6.47, 5.06, 19.46], [-0.42, 0.64, 19.88], [-1.59, 2.42, 20.01], [-3.82, 6.18, 20.59], [-1.19, 3.87, 20.55], [0.48, 7.88, 20.72], [-4.94, 3.91, 21.27], [-1.04, 7.26, 21.68], [-2.25, 4.37, 21.77], [-3.84, 5.03, 21.76], [-1.34, 7.87, 23.15], [-1.12, 1.81, 22.77], [-4.09, 5.54, 23.23], [-3.63, 2.48, 23.51], [-5.13, 5.14, 24.81], [-2.08, 2.27, 24.0], [-1.53, 6.66, 24.21], [-1.25, 3.54, 24.66], [-2.85, 5.99, 25.55], [1.41, 7.43, 24.99], [-4.81, 2.84, 39.58], [-2.28, 3.57, 39.18], [-5.23, 5.13, 38.26], [-1.82, 1.26, 37.93], [-4.13, 2.48, 36.98], [-6.45, 3.7, 36.19], [-1.23, 3.04, 35.82], [-4.33, 4.66, 34.74], [-3.37, 2.1, 34.41], [-7.21, 4.09, 33.55], [-4.89, 2.87, 32.68], [-2.18, 3.52, 32.33], [-5.25, 5.14, 31.25], [-1.82, 1.24, 30.92], [-4.14, 2.49, 30.11], [-6.39, 3.72, 29.18], [-1.29, 3.04, 28.91], [-4.27, 4.69, 27.67], [-3.44, 2.15, 27.55], [-7.2, 4.01, 26.62], [-10.96, 6.05, 39.58], [-8.44, 6.78, 39.18], [0.93, 1.92, 38.26], [-7.98, 4.48, 37.93], [-10.29, 5.7, 36.98], [-0.29, 0.49, 36.19], [-7.39, 6.26, 35.82], [-10.49, 7.87, 34.74], [-9.53, 5.31, 34.41], [-1.05, 0.88, 33.55], [-11.05, 6.09, 32.68], [-8.33, 6.74, 32.33], [0.91, 1.91, 31.22], [-7.97, 4.5, 30.92], [-10.28, 5.68, 29.98], [-0.27, 0.45, 29.17], [-7.37, 6.26, 28.8], [-10.48, 7.76, 27.6], [-9.6, 5.06, 27.3], [-1.09, 1.03, 26.69], [-3.04, 6.05, 39.58], [-0.51, 6.78, 39.18], [-3.46, 8.34, 38.26], [-0.05, 4.48, 37.93], [-2.36, 5.7, 36.98], [-4.68, 6.91, 36.19], [0.54, 6.26, 35.82], [-2.56, 7.87, 34.74], [-1.6, 5.31, 34.41], [-5.44, 7.3, 33.55], [-3.12, 6.09, 32.68], [-0.4, 6.74, 32.33], [-3.47, 8.35, 31.25], [-0.04, 4.48, 30.9], [-2.36, 5.72, 30.08], [-4.65, 6.91, 29.15], [0.55, 6.26, 28.81], [-2.45, 7.88, 27.83], [-1.59, 5.32, 27.54], [-5.39, 7.48, 26.53], [-9.19, 9.26, 39.58], [-6.67, 10.0, 39.18], [2.7, 5.13, 38.26], [-6.21, 7.69, 37.93], [-8.52, 8.91, 36.98], [1.48, 3.7, 36.19], [-5.62, 9.47, 35.82], [-8.72, 11.09, 34.74], [-7.76, 8.52, 34.41], [0.72, 4.09, 33.55], [-9.28, 9.3, 32.68], [-6.56, 9.95, 32.33], [2.68, 5.11, 31.2], [-6.22, 7.69, 30.91], [-8.55, 8.89, 30.01], [1.44, 3.64, 29.04], [-5.53, 9.45, 28.91], [-8.83, 11.1, 27.56], [-7.63, 8.68, 27.49], [0.28, 3.8, 26.33]], "largest_force_eV_per_A": 0.058}, "notes_on_the_results": {"warnings": ["The joined cell has rearranged, moving an atom of Zn in ZnSiO₃ by 1.5 Å, and another search could end elsewhere.", "The crystals have begun to react or mix, and the values include that. These atoms have lost at least half of their shortest bonds to their own crystal, and are bonded to the other: 2 Zn of ZnSiO₃ (from O to Si)."]}, "run_times": ["structure search with the learned potential PET-MAD and D3 (260 atoms): 1,107 s on 16 vCPUs (AMD EPYC).", "r²SCAN+rVV10 potentials and edges of a bulk crystal in our DFT code (20 atoms): 7 s on 16 vCPUs (AMD EPYC).", "HSE06 band edges of a bulk crystal in our DFT code (20 atoms): 13 s on 16 vCPUs (AMD EPYC).", "r²SCAN+rVV10 relaxation of a slab in our DFT code, 7 runs (80 to 260 atoms): 103 to 2,642 s each on 16 vCPUs (AMD EPYC, Intel Xeon).", "r²SCAN+rVV10 single point of a slab in our DFT code, 7 runs (80 to 260 atoms): 69 to 956 s each on 16 vCPUs (AMD EPYC, Intel Xeon)."]}